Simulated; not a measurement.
{"series": "Local modes of N_O(+3) across hosts", "what_changes": "the host", "about": "These values are gathered from the members' own records, and the series may have further members that aren't given here. A pair of members is compared in the methods that have both. The methods disagree on it if two put it in opposite orders, each by more than any stated margin, and it's otherwise too close to tell if one is within that margin. Signs are counted likewise. A percentage is null where the mean size is within the margin. Agreement between methods doesn't show that they're right.", "quantities": [{"quantity": "the harmonic wavenumber of the highest local vibrational mode of the defect's light atoms and their neighbours, in cm⁻¹", "methods_and_checks": ["Plane-wave PAW DFT in VASP, by finite displacements, in cells of 64 to 224 sites. Each method relaxes the defect itself, on one fixed lattice. A mode counts as local only outside the host's phonon bands, so a defect with none may still vibrate faster than one whose mode lies in a gap between them. Another method's value is for the mode that is highest in r²SCAN, though it may not be that method's own highest. It's r²SCAN's value times their ratio, which may be from a smaller cell or fewer k-points. A small v is a vacancy. For modes of heavier atoms, r²SCAN passed a check against 45 measured lines in semiconductors, with none in an oxide. It found no mode for one. Its harmonic values of the rest were 2.0% off on average and 9% at worst, and its changes between defects in one host were 8% off, with the right sign in 269 of the 270 that were over 3%. HSE06 was about 2% off, and PBEsol and RPBE 3 to 4% too low."], "members": [{"member": "Hf₀.₅Zr₀.₅O₂ in hafnia's polar orthorhombic form, with Hf and Zr in alternate (001) planes", "note": "In r²SCAN it lies 20% above the host's phonon bands. The light atom with the largest share is N (62%), which is nearest to O at 1.44 Å and O at 1.46 Å. Its form may be metastable in r²SCAN.", "r²SCAN": 937.0, "HSE06": 999.0, "PBEsol": 934.0, "RPBE": 912.0}, {"member": "bixbyite In₂O₃", "note": "In r²SCAN it lies 116% above the host's phonon bands. The light atom with the largest share is N (53%), which is nearest to O at 1.27 Å and In at 2.31 Å.", "r²SCAN": 1356.0, "HSE06": 1481.0, "PBEsol": 1342.0, "RPBE": 1304.0}, {"member": "polar orthorhombic HfO₂", "note": "In r²SCAN it lies 18% above the host's phonon bands. The light atom with the largest share is N (62%), which is nearest to O at 1.45 Å and O at 1.46 Å.", "r²SCAN": 930.0, "HSE06": 995.0, "PBEsol": 929.0, "RPBE": 908.0}, {"member": "rhombohedral LaAlO₃", "note": "In r²SCAN it lies 20% above the host's phonon bands. The light atom with the largest share is N (42%), which is nearest to O at 1.46 Å and O at 1.50 Å.", "r²SCAN": 918.0, "HSE06": 967.0, "PBEsol": 899.0, "RPBE": 893.0}, {"member": "α-Al₂O₃", "note": "In r²SCAN it lies 2% above the host's phonon bands, but so near them that the longest longitudinal optical waves, which the cell lacks, may reach it. The light atom with the largest share is N (55%), which is nearest to O at 1.48 Å and O at 1.51 Å. Its form may be metastable in r²SCAN.", "r²SCAN": 891.0, "HSE06": 965.0, "PBEsol": 886.0, "RPBE": 865.0}], "agreement": {"margin": 10.0, "all methods": {"on_each_member's_sign": {"agree": 5, "disagree": 0}, "on_each_pair's_order": {"agree": 8, "disagree": 0, "too_close_to_tell": 2}}, "HSE06 against r²SCAN": {"on_each_member's_sign": {"agree": 5, "disagree": 0}, "on_each_pair's_order": {"agree": 8, "disagree": 0, "too_close_to_tell": 2}, "mean_difference": 75.0, "mean_absolute_difference_as_percent_of_the_mean_size": 7.5, "mean_absolute_difference_in_changes_between_members_as_percent_of_their_mean_size": 17.3}, "PBEsol against r²SCAN": {"on_each_member's_sign": {"agree": 5, "disagree": 0}, "on_each_pair's_order": {"agree": 9, "disagree": 0, "too_close_to_tell": 1}, "mean_difference": -8.4, "mean_absolute_difference_as_percent_of_the_mean_size": 0.8, "mean_absolute_difference_in_changes_between_members_as_percent_of_their_mean_size": 5.0}, "RPBE against r²SCAN": {"on_each_member's_sign": {"agree": 5, "disagree": 0}, "on_each_pair's_order": {"agree": 9, "disagree": 0, "too_close_to_tell": 1}, "mean_difference": -30.0, "mean_absolute_difference_as_percent_of_the_mean_size": 3.0, "mean_absolute_difference_in_changes_between_members_as_percent_of_their_mean_size": 6.4}}}]}